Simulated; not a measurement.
{"subject": "Segregation of In to the Σ19 (331)[1-10] symmetric tilt boundary of Cu (fcc)", "series": ["Guests at the Σ19 (331)[1-10] symmetric tilt boundary of Cu (fcc), in which the guest changes", "In at the grain boundaries of Cu (fcc), in which the boundary changes", "In at the Σ19 (331)[1-10] symmetric tilt boundary of fcc metals, in which the host changes"], "method": "Plane-wave PAW r²SCAN, at a cutoff of 450 eV, with no spin–orbit coupling, zero-point energy or entropy. The periodic cell has 224 sites and one guest for every 1.11 nm² of the boundary, 10.1 Å from its images. Its size is fixed, and its second boundary, whose atoms are held, is 11.7 Å away. The learned potential PET-MAD proposed forms at the boundary from 24 starts. r²SCAN relaxed 7 of those forms, mostly the likeliest to be lowest. The perfect crystal, in a cell of 108 sites, was searched likewise. The starts had the guest both on sites and in holes, and an atom that it replaces goes to the perfect crystal. A guest beside a vacancy wasn't tried, and a large one may lie lower there. Relaxations ran to 0.015 eV/Å, looser than the program's default, on 4 k-points with a Gaussian smearing of 0.25 eV. Each energy is a single point on 24 k-points, at a smearing of 0.15 eV, with a search for lower electronic states, extrapolated to no smearing. In those the program solves a few k-points and interpolates to the rest, which isn't its default, and the search's trials take a coarser mesh. The other cells' meshes are about as dense. The other methods are such single points on r²SCAN's lowest structures, scaled to their own volume of Cu: PBEsol (360 eV, lengths × 0.9964) and RPBE (360 eV, lengths × 1.0269). Neighbours are an element's atoms up to 1.25 times as far as its nearest. A segregation energy is a form's energy less that of the guest's lowest form in the perfect crystal, so a negative one means that the boundary binds it. Whether the guest would dissolve or precipitate isn't tested.", "known_errors": "In our tests on 14 cases in metals, twice the area moved the lowest segregation energy by 0.04 eV on average (6% of the mean size, and at most 0.20 eV), and the change in the work of separation by 0.05 eV on average (5% of the mean size, and at most 0.39 eV). Harder searches on other potentials found a form over 0.05 eV lower, in the bulk or at the boundary, in none of 40 random cases, and on the faces in 1 of 40.", "lab_check": "This sort missed its lab check, of segregation energies in metals. Differences between guests' enthalpies in one metal were off by 0.43 eV, or 139% of their measured size. The median of three of our higher-energy boundaries stood for a polycrystal. Ours is the lowest site's energy at 0 K, while a measurement is made hot, and averages over many sites.", "clean_boundary": {"method": "r²SCAN", "crystal": "fcc", "sigma": 19, "disorientation_deg": 26.53, "energy_J_m2": 0.893, "excess_volume_A": 0.22, "work_of_separation_J_m2": 2.73, "roomiest_hole_radius_A": 2.01, "roomiest_hole_radius_in_the_bulk_A": 1.79, "repeat_in_coincidence_cells": 2, "found_by": "A search of 4,883 trials on interatomic potentials, ranked by the learned PET-MAD, varied the grains' slide, the boundary's number of atoms and its repeat, at the crystal's composition. r²SCAN relaxed the lowest candidates, and this is the lowest of those that ended soundly, or the simplest that ties with it. Another form lies within 3% of its energy."}, "in_the_perfect_crystal": [{"form": "in place of Cu", "r²SCAN": {"site_without_the_guest": {"neighbours": "12 Cu at a mean 2.53 Å", "Voronoi_volume_A3": 11.4}, "guest_to_neighbours_A": {"Cu": [2.61, 2.62, 2.62, 2.62, 2.62, 2.62, 2.62, 2.62, 2.62, 2.62, 2.62, 2.62]}, "guest_Voronoi_volume_A3": 12.6, "largest_move_of_the_host_A": 0.09, "guest_Bader_charge_e": 0.42}}], "at_the_boundary": [{"form": "in place of Cu, on the plane", "such_places_per_nm2": 7.18, "r²SCAN": {"site_without_the_guest": {"neighbours": "11 Cu at a mean 2.56 Å", "Voronoi_volume_A3": 12.4}, "guest_to_neighbours_A": {"Cu": [2.47, 2.61, 2.61, 2.64, 2.64, 2.65, 2.7, 2.7, 2.81, 2.82, 2.87]}, "guest_Voronoi_volume_A3": 14.3, "largest_move_of_the_host_A": 0.25, "guest_Bader_charge_e": 0.46, "segregation_energy_eV": -0.47}}, {"form": "in place of Cu, 2.3 Å from the plane", "such_places_per_nm2": 7.18, "r²SCAN": {"site_without_the_guest": {"neighbours": "13 Cu at a mean 2.61 Å", "Voronoi_volume_A3": 12.1}, "guest_to_neighbours_A": {"Cu": [2.61, 2.61, 2.67, 2.67, 2.7, 2.7, 2.7, 2.7, 2.72, 2.72, 2.75, 2.75, 2.77]}, "guest_Voronoi_volume_A3": 13.4, "largest_move_of_the_host_A": 0.24, "guest_Bader_charge_e": 0.42, "segregation_energy_eV": -0.46}}, {"form": "in place of Cu, 1.7 Å from the plane (the roomiest site)", "such_places_per_nm2": 7.18, "r²SCAN": {"site_without_the_guest": {"neighbours": "10 Cu at a mean 2.51 Å", "Voronoi_volume_A3": 12.4}, "guest_to_neighbours_A": {"Cu": [2.47, 2.58, 2.59, 2.63, 2.63, 2.7, 2.7, 2.74, 2.74, 2.76, 2.95]}, "guest_Voronoi_volume_A3": 14.3, "largest_move_of_the_host_A": 0.28, "guest_Bader_charge_e": 0.45, "segregation_energy_eV": -0.42}}, {"form": "in place of Cu, 1.8 Å from the plane", "such_places_per_nm2": 7.18, "r²SCAN": {"site_without_the_guest": {"neighbours": "11 Cu at a mean 2.51 Å", "Voronoi_volume_A3": 11.7}, "guest_to_neighbours_A": {"Cu": [2.54, 2.54, 2.58, 2.59, 2.6, 2.6, 2.64, 2.64, 2.77, 2.77, 2.84]}, "guest_Voronoi_volume_A3": 13.8, "largest_move_of_the_host_A": 0.27, "guest_Bader_charge_e": 0.43, "segregation_energy_eV": -0.19}}, {"form": "in place of Cu, 0.9 Å from the plane", "such_places_per_nm2": 7.18, "r²SCAN": {"site_without_the_guest": {"neighbours": "10 Cu at a mean 2.48 Å", "Voronoi_volume_A3": 11.9}, "guest_to_neighbours_A": {"Cu": [2.51, 2.51, 2.52, 2.52, 2.59, 2.61, 2.61, 2.66, 2.73, 2.73, 3.0]}, "guest_Voronoi_volume_A3": 13.5, "largest_move_of_the_host_A": 0.17, "guest_Bader_charge_e": 0.42, "segregation_energy_eV": -0.14}}, {"form": "in place of Cu, 3.3 Å from the plane", "such_places_per_nm2": 7.18, "r²SCAN": {"site_without_the_guest": {"neighbours": "12 Cu at a mean 2.54 Å", "Voronoi_volume_A3": 11.6}, "guest_to_neighbours_A": {"Cu": [2.56, 2.59, 2.59, 2.61, 2.61, 2.66, 2.66, 2.67, 2.67, 2.69, 2.69, 2.7]}, "guest_Voronoi_volume_A3": 13.0, "largest_move_of_the_host_A": 0.27, "guest_Bader_charge_e": 0.42, "segregation_energy_eV": -0.11}}, {"form": "in place of Cu, 2.7 Å from the plane (the tightest site)", "such_places_per_nm2": 7.18, "r²SCAN": {"site_without_the_guest": {"neighbours": "12 Cu at a mean 2.51 Å", "Voronoi_volume_A3": 11.1}, "guest_to_neighbours_A": {"Cu": [2.56, 2.56, 2.56, 2.57, 2.59, 2.59, 2.59, 2.6, 2.61, 2.61, 2.62, 2.73]}, "guest_Voronoi_volume_A3": 12.4, "largest_move_of_the_host_A": 0.18, "guest_Bader_charge_e": 0.43, "segregation_energy_eV": 0.29}}], "lowest_form": {"segregation_energy_eV": {"r²SCAN": -0.47, "PBEsol": -0.48, "RPBE": -0.39}, "agreement": "The methods agree on the sign. In r²SCAN, PBEsol and RPBE the boundary binds the guest. They span 0.09 eV, or 19% of the largest."}, "cohesion": {"method": "The cell is parted at the weakest cut that was found for the clean boundary (others may be as weak) by 13 Å of vacuum, with a dipole correction, and relaxed. The change in the work of separation is the guest's energy on the faces less that in its lowest form at the boundary (Rice and Wang's measure), so a positive one strengthens it and a negative one embrittles it. This is ideal brittle parting, with no plasticity, and it matters only as far as the guest gathers there. r²SCAN relaxed 3 of the potential's forms on the faces.", "lab_check": "This sort passed its lab check, of the sign of a guest's effect on cohesion in metals. Most of those measurements are loose, and the size of the change is unchecked.", "with_the_guest_in_its_lowest_form_on_or_just_under_either_face": {"form": "in place of Cu, 0.5 Å beyond the outermost plane of a face", "r²SCAN": {"site_without_the_guest": {"neighbours": "7 Cu at a mean 2.48 Å"}, "guest_off_that_site_A": 0.5, "guest_to_neighbours_A": {"Cu": [2.63, 2.63, 2.73, 2.73, 2.74, 2.74, 2.88]}, "largest_move_of_the_host_A": 0.08, "guest_Bader_charge_e": 0.3, "change_in_work_function_eV": -0.01, "segregation_energy_eV": -1.31}, "change_in_work_of_separation_eV_per_guest": {"r²SCAN": -0.84, "PBEsol": -0.81, "RPBE": -0.67}, "at_this_coverage": {"r²SCAN": {"J_m2": -0.12, "percent_of_the_clean_work": -4.4}}, "agreement": "The methods agree on the sign. In r²SCAN, PBEsol and RPBE it lowers the work of separation of the boundary. They span 0.17 eV, or 20% of the largest."}, "with_the_guest_left_where_that_cut_finds_it": "the same form"}, "structure": {"about": "The lowest form at the boundary, relaxed in r²SCAN, in Å, from the guest outwards. The boundary is normal to z.", "cell": [[10.113, 0.0, 0.0], [5.057, 11.021, 0.0], [0.0, 0.0, 23.415]], "atoms": "In 0.00 0.00 0.00; Cu 0.01 1.51 1.96; Cu -1.30 1.20 -1.91; Cu 1.31 1.20 -1.91; Cu -2.63 -0.15 -0.11; Cu 2.63 -0.15 -0.11; Cu 0.01 -2.49 0.91; Cu -1.28 -2.09 -1.13; Cu 1.29 -2.09 -1.13; Cu -1.26 -0.72 2.40; Cu 1.28 -0.72 2.40; Cu 0.01 -0.74 -2.77; Cu 0.00 3.05 -0.97; Cu -2.51 1.42 1.73; Cu 2.53 1.42 1.73; Cu -2.51 -2.41 0.93; Cu 2.54 -2.41 0.93; Cu -2.53 -0.74 -2.74; Cu 2.55 -0.74 -2.74; Cu -1.26 3.44 1.08; Cu 1.27 3.44 1.09; Cu -2.53 3.07 -0.96; Cu 2.54 3.07 -0.96; Cu 0.01 0.70 4.22; Cu 0.01 -2.79 3.34; Cu 0.01 2.75 -3.41; Cu -3.80 1.18 -1.83; Cu 3.81 1.18 -1.83; Cu 0.00 -4.09 -1.77; Cu -3.80 -2.10 -1.12; Cu 3.81 -2.10 -1.12; Cu -3.78 -0.70 2.32; Cu 3.81 -0.70 2.32; Cu -1.26 0.72 -4.35; Cu 1.27 0.72 -4.35; Cu -1.26 -2.76 -3.52; Cu 1.27 -2.76 -3.52; Cu -1.28 2.81 3.53; Cu 1.30 2.81 3.53; Cu -1.26 -4.35 1.75; Cu 1.29 -4.35 1.75; Cu -2.52 0.69 4.13; Cu 2.54 0.69 4.13; Cu -2.52 -2.79 3.33; Cu 2.54 -2.79 3.33; Cu -2.53 2.76 -3.40; Cu -5.06 -0.16 -0.10; Cu 2.55 2.75 -3.40; Cu -2.53 -4.11 -1.77; Cu 2.54 -4.11 -1.77; Cu 3.80 3.45 1.08; Cu -1.25 -1.34 4.93; Cu 1.28 -1.34 4.93; Cu 0.01 5.33 0.02; Cu 0.01 -1.29 -5.19; Cu -1.26 4.78 -2.35; Cu 1.27 4.78 -2.35; Cu 0.01 4.79 2.69; Cu 5.07 1.42 1.70; Cu -5.04 -2.41 0.92; Cu -3.79 0.73 -4.32; Cu -5.05 -0.74 -2.73; Cu 3.80 0.73 -4.32; Cu 3.81 2.77 3.46; Cu -3.79 -2.76 -3.51; Cu -2.52 -1.29 -5.17; Cu -2.51 5.34 0.02; Cu 2.54 -1.29 -5.17; Cu 2.54 5.34 0.03; Cu 5.06 3.08 -0.95; Cu -3.78 -4.34 1.73; Cu -2.52 4.79 2.69; Cu 2.54 4.79 2.69; Cu 0.01 2.17 -5.90; Cu -3.78 -1.33 4.90; Cu 3.80 -1.33 4.90; Cu 0.01 -4.84 -4.15; Cu -1.26 2.19 5.87; Cu 1.28 2.19 5.87; Cu -1.25 -4.78 4.27; Cu 1.27 -4.78 4.27; Cu 3.80 4.80 -2.35; Cu 5.07 0.69 4.11; Cu 0.01 0.11 6.59; Cu -1.26 4.18 -4.97; Cu 1.27 4.18 -4.97; Cu -5.05 -2.78 3.33; Cu 0.01 4.25 5.15; Cu 5.06 2.75 -3.39; Cu 0.01 -3.35 5.84; Cu -5.05 -4.11 -1.77; Cu -2.52 2.17 -5.89; Cu 2.54 2.17 -5.89; Cu -2.52 -4.84 -4.15; Cu 2.53 -4.85 -4.15; Cu -1.26 -3.35 -5.88; Cu 1.27 -3.35 -5.88; Cu -1.26 0.16 -6.83; Cu 1.27 0.16 -6.83; Cu -2.52 0.11 6.55; Cu 2.54 0.11 6.55; Cu -2.53 4.25 5.14; Cu 2.55 4.25 5.14; Cu -2.52 -3.35 5.84; Cu 2.54 -3.35 5.84; Cu 6.33 3.45 1.08; Cu -3.78 2.18 5.84; Cu 3.80 2.18 5.84; Cu -5.05 -1.29 -5.17; Cu 5.07 5.35 0.03; Cu -3.78 -4.78 4.26; Cu 5.07 4.79 2.69; Cu 3.80 4.18 -4.97; Cu 6.33 2.77 3.46; Cu -6.31 -2.76 -3.51; Cu -3.79 -3.35 -5.88; Cu -1.26 -1.91 7.41; Cu 1.28 -1.91 7.41; Cu -3.78 0.16 -6.81; Cu 3.80 0.16 -6.81; Cu 0.01 -1.85 -7.62; Cu -6.30 -4.34 1.73; Cu 5.06 2.17 -5.89; Cu -5.05 -4.85 -4.15; Cu -2.52 -1.85 -7.62; Cu 2.54 -1.85 -7.62; Cu 5.07 0.11 6.54; Cu 6.32 4.80 -2.35; Cu 5.07 4.24 5.13; Cu -1.26 3.60 -7.46; Cu 1.27 3.60 -7.46; Cu -5.05 -3.34 5.83; Cu 0.01 3.67 7.59; Cu -1.26 1.58 8.22; Cu 1.27 1.58 8.22; Cu 0.01 -5.40 -6.60; Cu -3.78 -1.91 7.40; Cu 3.80 -1.91 7.40; Cu 0.01 1.60 -8.40; Cu -1.25 -5.34 6.78; Cu 1.27 -5.34 6.78; Cu -2.52 3.67 7.58; Cu 2.54 3.67 7.58; Cu -2.52 -5.40 -6.60; Cu 2.54 -5.40 -6.60; Cu -2.52 1.60 -8.39; Cu 2.54 1.60 -8.39; Cu -6.31 -4.78 4.26; Cu 0.01 -0.46 8.99; Cu 6.32 4.18 -4.97; Cu 3.80 3.60 -7.46; Cu -3.78 1.58 8.21; Cu 3.80 1.58 8.21; Cu 0.01 -3.90 8.36; Cu -1.26 -3.94 -8.25; Cu 1.27 -3.94 -8.25; Cu -6.31 -3.35 -5.88; Cu -5.05 -1.85 -7.61; Cu -2.52 -0.45 8.97; Cu 2.54 -0.45 8.97; Cu -3.78 -5.34 6.78; Cu -1.26 -0.46 -9.42; Cu 1.27 -0.46 -9.42; Cu -2.52 -3.90 8.35; Cu 2.54 -3.90 8.35; Cu 5.07 3.67 7.57; Cu -3.78 -3.93 -8.25; Cu -5.05 -5.40 -6.60; Cu 5.06 1.60 -8.39; Cu -3.78 -0.46 -9.42; Cu 3.80 -0.46 -9.42; Cu -1.25 -2.33 9.92; Cu 1.27 -2.33 9.92; Cu -5.05 -0.45 8.97; Cu 0.01 -2.61 -9.99; Cu 0.01 5.06 -9.02; Cu 0.01 2.90 9.95; Cu 6.33 3.60 -7.46; Cu -5.05 -3.90 8.35; Cu -1.25 3.18 -9.96; Cu 1.27 3.18 -9.96; Cu -2.52 -2.61 -9.99; Cu 2.54 -2.61 -9.99; Cu -2.52 5.06 -9.02; Cu 2.54 5.06 -9.02; Cu -2.52 2.90 9.95; Cu 2.54 2.90 9.95; Cu -6.31 -5.34 6.78; Cu -1.25 0.88 10.59; Cu 1.27 0.88 10.59; Cu -1.25 5.05 9.38; Cu 1.27 5.05 9.38; Cu -3.78 -2.33 9.92; Cu 0.01 1.28 -10.80; Cu 3.80 -2.33 9.92; Cu -6.31 -3.93 -8.25; Cu 3.80 3.18 -9.96; Cu -2.52 1.28 -10.80; Cu 2.54 1.28 -10.80; Cu -3.78 0.88 10.59; Cu 3.80 0.88 10.59; Cu 3.80 5.05 9.38; Cu -5.05 -2.61 -9.99; Cu 5.06 5.06 -9.02; Cu 5.07 2.90 9.95; Cu 0.01 -4.23 10.76; Cu -1.25 -4.63 -10.63; Cu 1.27 -4.63 -10.63; Cu 0.01 -1.01 11.65; Cu -2.52 -4.23 10.76; Cu 2.54 -4.23 10.76; Cu -2.52 -1.01 11.65; Cu 2.54 -1.01 11.65; Cu 5.07 1.28 -10.80; Cu -3.78 -4.63 -10.63; Cu 6.33 3.18 -9.96; Cu 6.33 5.05 9.38; Cu 0.01 4.50 -11.69; Cu -5.05 -4.23 10.76; Cu -5.05 -1.01 11.65; Cu -2.52 4.50 -11.69; Cu 2.54 4.50 -11.69; Cu -6.31 -4.63 -10.63; Cu 5.07 4.50 -11.69"}, "run_times": ["relaxations with the learned potential PET-MAD, which propose the guest's sites, 3 runs (108 to 224 atoms): 190 to 288 s each on 16 vCPUs (AMD EPYC, Intel Xeon).", "r²SCAN relaxation, 4 runs (108 to 109 atoms): 95 to 339 s each on 8 vCPUs (AMD EPYC, Intel Xeon).", "r²SCAN single point, with a search for lower electronic states, in the DFT code, 2 runs (108 atoms): 354 to 466 s each on 16 vCPUs (AMD EPYC).", "PBEsol stresses of the perfect crystal, for its lattice, in the DFT code (1 atoms): 4 s on 16 vCPUs (AMD EPYC).", "PBEsol single point, with a search for lower electronic states, in the DFT code, 2 runs (108 atoms): 319 to 676 s each on 8 vCPUs (AMD EPYC, Intel Xeon).", "RPBE stresses of the perfect crystal, for its lattice, in the DFT code (1 atoms): 5 s on 16 vCPUs (AMD EPYC).", "RPBE single point, with a search for lower electronic states, in the DFT code, 2 runs (108 atoms): 466 to 721 s each on 8 vCPUs (AMD EPYC, Intel Xeon).", "r²SCAN relaxation, 10 runs (224 atoms): 172 to 1,047 s each on 16 vCPUs (AMD EPYC, AMD EPYC 9755, Intel Xeon, Intel Xeon 6975P-C).", "r²SCAN single point, with a search for lower electronic states, in the DFT code, 8 runs (224 atoms): 809 to 2,969 s each on 32 vCPUs (AMD EPYC, Intel Xeon).", "PBEsol single point, with a search for lower electronic states, in the DFT code, 2 runs (224 atoms): 35 to 47 s each on one H100.", "PBEsol single point, with a search for lower electronic states, in the DFT code, 2 runs (224 atoms): 33 to 48 s each on one H200.", "RPBE single point, with a search for lower electronic states, in the DFT code, 2 runs (224 atoms): 34 to 50 s each on one H100.", "RPBE single point, with a search for lower electronic states, in the DFT code, 2 runs (224 atoms): 34 to 49 s each on one H200.", "r²SCAN relaxation, 4 runs (224 to 225 atoms): 15 to 23 s each on one H100.", "r²SCAN single point, with a search for lower electronic states, in the DFT code (224 atoms): 93 s on one H200.", "r²SCAN single point, with a search for lower electronic states, in the DFT code, 2 runs (224 atoms): 89 to 90 s each on one H100."]}